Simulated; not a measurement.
{"formula": "Gd4Hf3O12", "space_group": "P-1", "property": "band gap", "method": {"name": "HSE06, without phonons or spin–orbit coupling, but for the values that name the coupling", "program": "dft", "known_error": "In our tests on crystals other than halides to which it gave 4 to 6 eV, HSE06 missed 14 measured band gaps by 0.4 eV on average, nearly always too narrow, and 28 edges of absorption by as much, either way."}, "notes": ["That is with the moments along c, and is only an estimate, since a magnet's band edges may be other states in the two methods.", "Coordinates of k are in the reciprocal axes of the conventional cell.", "The remaining notes are on the crystal's structure and ground state.", "r²SCAN can choose the wrong magnetic order, or give one to a crystal that really has none."], "caution": "The crystal's structure or ground state is in some doubt; see the notes after the results.", "values": {"band_gap_eV": 5.81, "gap_type": "indirect", "valence_top_at": "zone-boundary point k = (0, 0.5, −0.5)", "conduction_bottom_at": "Γ", "least_direct_gap_eV": 5.87, "least_direct_gap_at": "Γ", "band_gap_with_spin_orbit_eV": 5.79}, "structure": {"cell": {"a": 6.396, "b": 6.508, "c": 12.81, "alpha": 99.17, "beta": 99.05, "gamma": 99.33}, "sites": [["Gd", "2i", 0.1164, 0.1319, 0.4005], ["Gd", "2i", 0.1909, 0.3876, 0.6822], ["Gd", "2i", 0.2071, 0.3903, 0.1811], ["Gd", "2i", 0.3561, 0.6975, 0.9493], ["Hf", "2i", 0.107, 0.1411, 0.9046], ["Hf", "2i", 0.3523, 0.669, 0.4485], ["Hf", "2i", 0.4898, 0.9923, 0.7463], ["O", "2i", 0.0612, 0.8363, 0.9618], ["O", "2i", 0.0661, 0.4095, 0.8435], ["O", "2i", 0.0943, 0.817, 0.4622], ["O", "2i", 0.0987, 0.4374, 0.3442], ["O", "2i", 0.1794, 0.0536, 0.7197], ["O", "2i", 0.1885, 0.0293, 0.2036], ["O", "2i", 0.3118, 0.3964, 0.0249], ["O", "2i", 0.3311, 0.4222, 0.533], ["O", "2i", 0.4197, 0.0736, 0.9034], ["O", "2i", 0.4294, 0.7059, 0.2974], ["O", "2i", 0.4275, 0.6852, 0.7784], ["O", "2i", 0.4832, 0.1213, 0.4099]], "relaxed_in": "r²SCAN", "starting_structure": "a guess, made by putting other elements into another crystal's structure, and relaxing or resizing it with learned potentials"}, "ground_state": {"method": "r²SCAN", "program": "dft", "energy_above_hull_meV_per_atom": 15, "band_gap_eV": 4.55, "band_gap_with_spin_orbit_eV": 4.53, "magnetic_order": "antiferromagnetic", "kind_of_order_is_decided_in_this_method": false}, "notes_on_the_results": {"notes": ["The gap with spin–orbit coupling is HSE06's, less the 0.02 eV that the coupling takes from the gap in r²SCAN on this structure.", "The remaining notes are on the crystal's structure and ground state.", "The crystal lies 15 meV per atom above another structure of this formula, one built by analogy with a form of Y₄Zr₃O₁₂, in space group P-1 too but with its atoms arranged differently.", "The magnetic order is undecided, since the lowest states are too close to rank with confidence."]}, "run_times": {"this_property": ["HSE06 single point with band energies (38 atoms, 12 k-points, bands at 8 k-points, spin-polarised): 2.4 min on 32 vCPUs (AMD EPYC)."]}}